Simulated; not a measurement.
{"material": "P4₂/mnm MoO₂(100) on Aea2 Si₂CN₄(100)", "family": "metals on semiconductors and insulators", "design": {"substrate": "Si2CN4", "film": "MoO2 P4_2/mnm", "fit": 1}, "method": "One abrupt interface between two stoichiometric slabs in vacuum, at 0 K, with the film strained to the substrate. Indices are on the axes of each space group's standard setting. Each crystal was relaxed beforehand in r²SCAN+rVV10 in VASP. The learned potential PET-MAD ranked its faces and endings, and with D3 chose the arrangement, and but for magnetic metals and some other magnets set the film's thinning and inner displacements and each slab's far face, which DFT holds as they are. r²SCAN+rVV10 in our DFT code (PAW, 480 eV, dipole correction) relaxed up to 6 Å on each side of the interface, and the same atoms of each slab alone, for up to three pairs of endings. The values are those of the pair with the highest work of separation less the cost of its two cuts, which is the potential's less what the bare slabs gain in DFT. Band edges are those of the unstrained bulk crystals in HSE06, plus any spin–orbit shift from r²SCAN in VASP, lined up by the atoms' potentials in each slab's middle, and followed to the interface along any field there.", "check_against_measurements": {"summary": "The barriers were compared with published measurements on 249 pairs, whatever face was measured and with a pair's two barriers related by its measured gap, and were 0.45 eV off for electrons and 0.53 for holes (root mean square), with the largest misses on wide gaps. Their differences between two substrates under one metal beat predicting none, though for electrons only narrowly without the gaps of over 5 eV, but those between two metals on one substrate didn't: they were 0.44 eV off against 0.38, though 70% of those measured at 0.2 eV or more had the right sign. The works were compared with those of 62 pairs, mostly from liquid drops on ceramics or glass and then raised by 28% (the median by which the solid metals' calculated surface energies exceed their liquids' measured surface tensions), and were 0.76 J/m² too high on average, most of all on nitrides, SiC and diamond, and their differences were worse than predicting none (1.04 against 0.54 J/m²). The dipole is unchecked. Where two metals' barriers were calculated to differ by 0.65 eV or more, the measured difference was typically a third of that, so a ranking of metals is the calculation's, and may not hold in real contacts. The 25 electron barriers that were calculated at 0.6 eV or less, with 1.5 eV or more for holes, were 0.5 eV too low on average. About a fifth of the library was added after this comparison: most of its magnets, ordered alloys and semimetals, every crystal of over 24 atoms, and those with Pr, Nd or a noble gas. Eleven electron barriers with those metals, seven of them Cr's, were then 0.77 eV off, or 0.43 without Cr on BN, which was 2.2 eV too low. Three more were stopped unfinished.", "properties": {"electron barrier": {"bar": "missed, with an error in a change of substrate of 0.63 eV, against a bar of 0.40 and 1.31 for predicting no change", "least_change_taken_as_resolved": "0.65 eV"}, "hole barrier": {"bar": "missed, with an error in a change of substrate of 0.80 eV, against a bar of 0.40 and 1.71 for predicting no change", "least_change_taken_as_resolved": "0.8 eV"}}, "failed": {"a barrier's change between two metals on one substrate": "an error of 0.44 eV, against a bar of 0.40 and 0.38 for predicting no change", "work of separation": "an error in a change of 1.04 J/m², against a bar of 0.45 and 0.54 for predicting no change"}}, "known_limit": "Against measurements of liquid metals on crystals with a gap, this method's works of separation did worse than predicting no change. They are those of ideal, clean faces, and can be many times the measured ones, above all on diamond, SiC and nitrides. Our DFT code often warns that a k-mesh, which is shifted off Γ, lacks the crystal's symmetry. For 107 bulk crystals with that warning, the HSE06 gaps were within 0.1 eV of VASP's. Its effect on the slabs is untested.", "warnings": ["MoO₂ is taken to have no magnetic order, and so has no spin here, whether or not r²SCAN would give it a moment.", "Nothing tests how far the two crystals would react in time, or whether this interface could be grown. Other faces, endings or oxygen contents can give very different values."], "caution": "Some of these results are doubtful; see the notes after them.", "substrate": {"formula": "Si2CN4", "space_group": "Aea2", "lattice_lengths_A": [5.447, 13.937, 4.835], "face": "(100)", "cells_in_the_ending": 1, "outer_planes_before_relaxing": "SiN, CN₂ at 0.7 Å, SiN at 1.3 Å, SiN at 2.8 Å", "on_the_relaxed_bare_face": "each element's outermost atom lies at a depth of 0.0 Å for N, 0.4 Å for C and 0.5 Å for Si", "hse06_gap_eV": 5.77, "r2scan_rvv10_gap_without_spin_orbit_coupling_eV": 4.9, "spin_orbit_coupling_included": false, "bare_ionisation_energy_eV": 7.69, "bare_electron_affinity_eV": 1.92}, "film": {"formula": "MoO2", "space_group": "P4_2/mnm", "lattice_lengths_A": [4.912, 4.912, 2.706], "face": "(100)", "cells_in_the_ending": 1, "outer_planes_before_relaxing": "O, Mo at 1.1 Å, O at 2.1 Å, O at 2.5 Å", "on_the_relaxed_bare_face": "each element's outermost atom lies at a depth of 0.0 Å for O and 1.3 Å for Mo", "note": "The lattice lengths are the unstrained crystal's, and the bare levels the strained film's.", "bare_work_function_eV": 5.3}, "fit": "5 cells of MoO₂(100) on 2 of Si₂CN₄(100), with [01-2] along [011], in 67.4 Å² and 173 atoms; the film is strained by +3.1% and −1.7% in the plane and −0.9% along its normal", "values": {"electron_barrier_eV": 3.86, "hole_barrier_eV": 1.9, "work_of_separation_J_per_m2": 1.52, "shortest_distance_across_A": 1.62, "interface_dipole_eV": -0.49}, "standard_errors": {}, "definitions": {"electron_barrier_eV": "The substrate's conduction edge less the Fermi level.", "hole_barrier_eV": "The Fermi level less the substrate's valence edge.", "work_of_separation_J_per_m2": "The energy to part the interface into two relaxed slabs, with the film still strained.", "shortest_distance_across_A": "The shortest distance between an atom of the substrate and one of the film.", "interface_dipole_eV": "How far joining raises the film's levels against the substrate's, from where a common vacuum level puts them."}, "search": ["the learned potential PET-MAD, with D3's dispersion, relaxed 32 placings, and has a work of separation of 1.37 J/m² for this one", "Si₂CN₄ ends, before relaxing and in one cell of its face, in SiN, CN₂ at 0.7 Å, SiN at 1.3 Å, SiN at 2.8 Å", "MoO₂ ends, before relaxing and in one cell of its face, in O, Mo at 1.1 Å, O at 2.1 Å, O at 2.5 Å"], "other_endings": [], "bonding": "shortest distance across 1.62 Å (O–Si, the film's atom first); contacts within 1.17 times their covalent radii and 0.7 Å of both atoms' shortest: O–Si 3.0 per nm² at 1.62–1.65 Å, Mo–N 3.0 per nm² at 2.06–2.12 Å", "structure": {"cell_A": [[-2.418, 6.968, 0.0], [-9.67, 0.0, 0.0], [0.0, 0.0, 44.8]], "symbols": "N Si N C N Si N N Si N C N Si N N Si N C N Si N N Si N C N Si N N Si N C N Si N N Si N C N Si N N Si N C N Si N N Si N C N Si N N Si N C N Si N N Si N C N Si N N Si N C N Si N N Si N C N Si N N Si N C N Si N N Si N C N Si N O Mo O O Mo O O Mo O O Mo O O Mo O O Mo O O Mo O O Mo O O Mo O O Mo O O Mo O O Mo O O Mo O O Mo O O Mo O O Mo O O Mo O O Mo O O Mo O O Mo O O Mo O O Mo O O Mo O O Mo O O Mo O", "substrate_atoms": 98, "positions_from_the_learned_potential_A": [[-10.4, 2.68, 7.03], [-2.22, 2.33, 7.52], [-2.95, 0.84, 7.45], [-5.12, 6.6, 7.48], [-9.82, 5.42, 7.51], [-9.69, 3.79, 8.04], [-3.17, 3.5, 8.32], [-10.41, 3.74, 9.66], [-2.42, 4.1, 9.78], [-2.69, 5.76, 9.96], [-2.63, 6.93, 10.26], [-9.9, 1.13, 10.55], [-9.67, 2.79, 10.89], [-3.16, 3.19, 11.04], [-10.41, 3.17, 12.4], [-2.41, 2.82, 12.55], [-2.69, 1.2, 12.94], [-2.66, 0.0, 13.08], [-9.94, 5.77, 13.22], [-9.66, 4.15, 13.6], [-3.15, 3.8, 13.76], [-10.41, 3.8, 15.12], [-2.41, 4.15, 15.27], [-2.69, 5.77, 15.66], [-0.24, 0.0, 15.8], [-9.94, 1.2, 15.94], [-9.66, 2.82, 16.33], [-3.15, 3.17, 16.48], [-10.41, 3.17, 17.84], [-2.41, 2.82, 18.0], [-2.69, 1.2, 18.38], [-2.66, 0.0, 18.52], [-9.94, 5.77, 18.66], [-9.66, 4.15, 19.05], [-3.15, 3.8, 19.2], [-10.41, 3.79, 20.56], [-2.41, 4.18, 20.72], [-2.63, 5.84, 20.96], [-0.07, 0.04, 21.15], [-9.63, 1.23, 21.34], [-9.61, 2.86, 21.75], [-3.18, 3.25, 21.97], [-10.42, 3.19, 23.25], [-2.37, 2.62, 23.37], [-2.39, 0.93, 23.16], [-4.44, 6.78, 23.42], [-9.83, 5.97, 23.56], [-9.7, 4.4, 24.23], [-3.2, 3.14, 24.8], [-5.57, 2.68, 7.03], [-7.06, 2.33, 7.52], [-7.78, 0.84, 7.45], [-9.96, 6.6, 7.48], [-4.99, 5.42, 7.51], [-4.86, 3.79, 8.04], [-8.01, 3.5, 8.32], [-5.57, 3.74, 9.66], [-7.25, 4.1, 9.78], [-7.52, 5.76, 9.96], [-7.47, 6.93, 10.26], [-5.06, 1.13, 10.55], [-4.83, 2.79, 10.89], [-8.0, 3.19, 11.04], [-5.57, 3.17, 12.4], [-7.25, 2.82, 12.55], [-7.53, 1.2, 12.94], [-7.5, 0.0, 13.08], [-5.11, 5.77, 13.22], [-4.83, 4.15, 13.6], [-7.99, 3.8, 13.76], [-5.57, 3.8, 15.12], [-7.25, 4.15, 15.27], [-7.53, 5.77, 15.66], [-5.08, 0.0, 15.8], [-5.11, 1.2, 15.94], [-4.83, 2.82, 16.33], [-7.99, 3.17, 16.48], [-5.57, 3.17, 17.84], [-7.25, 2.82, 18.0], [-7.53, 1.2, 18.38], [-7.5, 0.0, 18.52], [-5.11, 5.77, 18.66], [-4.83, 4.15, 19.05], [-7.99, 3.8, 19.2], [-5.58, 3.83, 20.56], [-7.24, 4.24, 20.7], [-7.44, 5.89, 20.95], [-5.06, 0.09, 21.22], [-5.17, 1.25, 21.48], [-4.86, 2.88, 21.79], [-8.0, 3.4, 22.01], [-5.59, 3.34, 23.28], [-7.26, 3.07, 23.55], [-7.56, 1.4, 23.87], [-7.46, 0.21, 23.72], [-4.05, 5.66, 23.61], [-4.51, 4.18, 24.31], [-8.07, 4.04, 24.76], [-11.78, 6.95, 37.77], [-10.66, 6.11, 36.47], [-7.6, 3.04, 35.6], [-7.56, 0.31, 35.21], [-8.26, 1.89, 34.06], [-6.53, 2.1, 33.06], [-8.95, 0.7, 32.74], [-10.66, 6.09, 31.66], [-7.57, 3.12, 30.61], [-7.53, 0.38, 30.2], [-8.36, 2.01, 29.23], [-6.57, 2.14, 28.29], [-8.95, 0.71, 27.81], [-10.62, 6.0, 26.96], [-5.4, 4.53, 25.62], [-2.11, 1.38, 37.77], [-0.99, 0.53, 36.47], [-10.02, 4.43, 35.6], [-9.98, 1.7, 35.21], [-10.67, 3.28, 34.06], [-8.94, 3.5, 33.06], [-1.7, 2.09, 32.74], [-0.99, 0.51, 31.66], [-9.96, 4.47, 30.6], [-10.0, 1.65, 30.28], [-10.56, 3.22, 29.21], [-8.96, 3.51, 28.01], [-1.64, 2.1, 27.59], [-1.08, 0.38, 26.91], [-10.36, 4.39, 25.74], [-4.53, 2.77, 37.77], [-3.4, 1.92, 36.47], [-2.76, 5.83, 35.6], [-2.73, 3.1, 35.21], [-3.42, 4.68, 34.06], [-11.36, 4.89, 33.06], [-4.11, 3.49, 32.74], [-3.41, 1.91, 31.66], [-2.71, 5.87, 30.64], [-2.68, 3.08, 30.24], [-3.39, 4.68, 29.35], [-11.33, 4.86, 28.25], [-3.98, 3.58, 27.83], [-3.54, 2.12, 26.56], [-2.28, 6.56, 25.71], [-6.94, 4.16, 37.77], [-5.82, 3.32, 36.47], [-2.76, 0.25, 35.6], [-5.14, 4.49, 35.21], [-5.84, 6.07, 34.06], [-4.11, 6.28, 33.06], [-6.53, 4.88, 32.74], [-5.83, 3.3, 31.66], [-2.75, 0.32, 30.6], [-5.15, 4.53, 30.21], [-6.0, 6.16, 29.16], [-4.13, 6.21, 28.23], [-6.71, 4.92, 27.76], [-5.64, 3.2, 26.95], [-2.54, 0.55, 25.85], [-9.36, 5.56, 37.77], [-8.24, 4.71, 36.47], [-5.18, 1.64, 35.6], [-7.56, 5.89, 35.21], [-5.84, 0.5, 34.06], [-4.11, 0.71, 33.06], [-8.95, 6.27, 32.74], [-8.24, 4.69, 31.66], [-5.11, 1.71, 30.62], [-7.6, 5.89, 30.29], [-5.67, 0.51, 29.24], [-4.04, 0.83, 28.12], [-8.86, 6.42, 27.7], [-8.47, 4.74, 26.69], [-5.34, 1.7, 25.86]], "relaxed_positions_A": [[-10.4, 2.68, 7.03], [-2.22, 2.33, 7.52], [-2.95, 0.84, 7.45], [-5.12, 6.6, 7.48], [-9.82, 5.42, 7.51], [-9.69, 3.79, 8.04], [-3.17, 3.5, 8.32], [-10.41, 3.74, 9.66], [-2.42, 4.1, 9.78], [-2.69, 5.76, 9.96], [-2.63, 6.93, 10.26], [-9.9, 1.13, 10.55], [-9.67, 2.79, 10.89], [-3.16, 3.19, 11.04], [-10.41, 3.17, 12.4], [-2.41, 2.82, 12.55], [-2.69, 1.2, 12.94], [-2.66, 0.0, 13.08], [-9.94, 5.77, 13.22], [-9.66, 4.15, 13.6], [-3.15, 3.8, 13.76], [-10.41, 3.8, 15.12], [-2.41, 4.15, 15.27], [-2.69, 5.77, 15.66], [-0.24, 0.0, 15.8], [-9.94, 1.2, 15.94], [-9.66, 2.82, 16.33], [-3.15, 3.17, 16.48], [-10.41, 3.17, 17.84], [-2.41, 2.82, 18.0], [-2.69, 1.2, 18.38], [-2.66, 0.0, 18.52], [-9.94, 5.77, 18.66], [-9.66, 4.15, 19.05], [-3.15, 3.8, 19.2], [-10.41, 3.8, 20.56], [-2.41, 4.19, 20.72], [-2.63, 5.85, 20.94], [-0.07, 0.05, 21.15], [-9.62, 1.24, 21.34], [-9.61, 2.86, 21.77], [-3.18, 3.27, 21.97], [-10.42, 3.19, 23.27], [-2.38, 2.64, 23.39], [-2.42, 0.95, 23.19], [-4.46, 6.8, 23.42], [-9.78, 5.96, 23.62], [-9.67, 4.37, 24.26], [-3.23, 3.17, 24.81], [-5.57, 2.68, 7.03], [-7.06, 2.33, 7.52], [-7.78, 0.84, 7.45], [-9.96, 6.6, 7.48], [-4.99, 5.42, 7.51], [-4.86, 3.79, 8.04], [-8.01, 3.5, 8.32], [-5.57, 3.74, 9.66], [-7.25, 4.1, 9.78], [-7.52, 5.76, 9.96], [-7.47, 6.93, 10.26], [-5.06, 1.13, 10.55], [-4.83, 2.79, 10.89], [-8.0, 3.19, 11.04], [-5.57, 3.17, 12.4], [-7.25, 2.82, 12.55], [-7.53, 1.2, 12.94], [-7.5, 0.0, 13.08], [-5.11, 5.77, 13.22], [-4.83, 4.15, 13.6], [-7.99, 3.8, 13.76], [-5.57, 3.8, 15.12], [-7.25, 4.15, 15.27], [-7.53, 5.77, 15.66], [-5.08, 0.0, 15.8], [-5.11, 1.2, 15.94], [-4.83, 2.82, 16.33], [-7.99, 3.17, 16.48], [-5.57, 3.17, 17.84], [-7.25, 2.82, 18.0], [-7.53, 1.2, 18.38], [-7.5, 0.0, 18.52], [-5.11, 5.77, 18.66], [-4.83, 4.15, 19.05], [-7.99, 3.8, 19.2], [-5.58, 3.84, 20.56], [-7.24, 4.25, 20.7], [-7.45, 5.91, 20.93], [-5.07, 0.1, 21.21], [-5.18, 1.27, 21.49], [-4.86, 2.89, 21.79], [-8.0, 3.41, 22.02], [-5.59, 3.35, 23.28], [-7.25, 3.06, 23.55], [-7.57, 1.39, 23.85], [-7.44, 0.2, 23.73], [-4.05, 5.67, 23.58], [-4.53, 4.22, 24.31], [-8.06, 3.98, 24.79], [-11.8, 6.95, 37.79], [-10.68, 6.11, 36.49], [-7.62, 3.04, 35.62], [-7.59, 0.32, 35.22], [-8.28, 1.89, 34.07], [-6.55, 2.11, 33.07], [-8.97, 0.7, 32.75], [-10.69, 6.09, 31.67], [-7.61, 3.11, 30.62], [-7.57, 0.37, 30.23], [-8.38, 1.99, 29.24], [-6.56, 2.13, 28.32], [-8.96, 0.78, 27.79], [-10.56, 6.07, 26.9], [-5.41, 4.59, 25.62], [-2.13, 1.38, 37.79], [-1.01, 0.54, 36.49], [-10.04, 4.44, 35.62], [-10.0, 1.71, 35.22], [-10.7, 3.29, 34.07], [-8.97, 3.5, 33.07], [-1.72, 2.1, 32.75], [-1.01, 0.52, 31.67], [-10.0, 4.48, 30.61], [-10.04, 1.68, 30.28], [-10.67, 3.27, 29.21], [-8.98, 3.54, 28.05], [-1.68, 2.14, 27.58], [-1.14, 0.4, 26.9], [-10.35, 4.39, 25.76], [-4.55, 2.77, 37.79], [-3.43, 1.93, 36.49], [-2.79, 5.83, 35.62], [-2.75, 3.1, 35.22], [-3.45, 4.68, 34.07], [-11.39, 4.89, 33.07], [-4.14, 3.49, 32.75], [-3.43, 1.91, 31.67], [-2.74, 5.88, 30.64], [-2.72, 3.06, 30.29], [-3.32, 4.64, 29.29], [-11.31, 4.97, 28.19], [-4.07, 3.61, 27.84], [-3.63, 2.14, 26.56], [-2.39, 6.65, 25.7], [-6.97, 4.17, 37.79], [-5.85, 3.32, 36.49], [-2.79, 0.26, 35.62], [-5.17, 4.5, 35.22], [-5.86, 6.07, 34.07], [-4.13, 6.29, 33.07], [-6.56, 4.88, 32.75], [-5.85, 3.3, 31.67], [-2.78, 0.32, 30.62], [-5.15, 4.54, 30.22], [-6.02, 6.18, 29.17], [-4.12, 6.24, 28.24], [-6.7, 4.93, 27.78], [-5.73, 3.23, 26.91], [-2.64, 0.5, 25.91], [-9.38, 5.56, 37.79], [-8.26, 4.72, 36.49], [-5.2, 1.65, 35.62], [-7.59, 5.89, 35.22], [-5.86, 0.5, 34.07], [-4.13, 0.71, 33.07], [-8.97, 6.28, 32.75], [-8.27, 4.7, 31.67], [-5.15, 1.7, 30.66], [-7.6, 5.87, 30.31], [-5.68, 0.51, 29.24], [-4.07, 0.86, 28.15], [-8.86, 6.39, 27.77], [-8.46, 4.73, 26.73], [-5.39, 1.7, 25.83]], "largest_force_eV_per_A": 0.039}, "notes_on_the_results": {"warnings": ["The joined cell has rearranged, moving an atom of O in MoO₂ by 2.6 Å, and another search could end elsewhere.", "The crystals have begun to react or mix, and the values include that. These atoms have lost at least half of their shortest bonds to their own crystal, and are bonded to the other: 1 O of MoO₂ (from Mo to Si)."]}, "run_times": ["structure search with the learned potential PET-MAD and D3 (173 atoms): 821 s on 16 vCPUs (AMD EPYC).", "r²SCAN+rVV10 potentials and edges of a bulk crystal in our DFT code (14 atoms): 5 s on 16 vCPUs (AMD EPYC).", "HSE06 band edges of a bulk crystal in our DFT code (14 atoms): 16 s on 16 vCPUs (AMD EPYC).", "r²SCAN+rVV10 relaxation of a slab in our DFT code, 4 runs (75 to 173 atoms): 41 to 629 s each on 16 vCPUs (AMD EPYC).", "r²SCAN+rVV10 single point of a slab in our DFT code, 3 runs (75 to 173 atoms): 57 to 641 s each on 16 vCPUs (AMD EPYC, Intel Xeon)."]}